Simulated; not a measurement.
{"series": "N₂ molecules in amorphous In–Ga–Zn oxide (In:Ga:Zn = 1:4:1)", "what_changes": "the site", "about": "These values are gathered from the members' own records, and the series may have further members that aren't given here. A pair of members is compared in the methods that have both. The methods disagree on it if two put it in opposite orders, each by more than any stated margin, and it's otherwise too close to tell if one is within that margin. Signs are counted likewise. A percentage is null where the mean size is within the margin. Agreement between methods doesn't show that they're right.", "quantities": [{"quantity": "the barrier of the lowest hop found at charge 0 (N₂ moves to another place), in eV", "methods_and_checks": ["Plane-wave PAW DFT in our DFT code, in periodic amorphous cells of about 72 metal atoms that a learned potential quenched and r²SCAN relaxed. r²SCAN found the structures, and the hybrids are single points there. DD-PBE0 has 1/ε∞ of exact exchange, and HISS is a double range-separated hybrid. Each site is an O that was chosen beside its cell's widest void. \"HSE06, relaxed\" is no single point, but has each structure converged again in HSE06. At each charge DFT relaxed starting structures about the site. Where a first round of those gave a form of the wanted sort, with an even number of electrons, a learned potential proposed more. The lowest form of that sort was taken, which needn't be the lowest in the cell. Where hops were searched, it then settled, step by step, into any lower minimum that it reaches with its charge kept, either over less than 0.2 eV or, if that minimum is no hop away, by a way no higher than its lowest hop. The film wasn't annealed about it. Only whole, neutral N₂ was searched. The first starts lay within about 3.5 Å of the chosen O, and were followed wherever they relaxed to. No dispersion correction was added, which would lower a molecule's energy in the film. Its turning and rattling are treated as harmonic vibrations, which is crude in a wide void. A hop moves the defect by over 1.5 Å, or changes which anions are bonded to each other. It keeps its charge all the way, and in r²SCAN has a barrier back of at least 0.15 eV. Ways on which the charge leaves for a band weren't aimed at, and don't count. A hop may only cross the void that it's in, and leaving that can take several times as much, so the lowest doesn't show how mobile it is. It starts beside its cell's widest void, so the barriers to leaving that are probably higher than those between narrower places. A hop's barrier is r²SCAN's highest saddle over the start, with no zero-point energy or correction for images. Where it has several, those within 0.1 eV of that one were tested too, and some lower ones, as where its prefactor is large. Its rate adds the waiting time over any of them that lengthens the wait by a quarter or more in some method. An untested one may still be the slowest. A rate is along that one way, and counts no time in any minimum but the start. A hop's end may fall further. A single hop may be undone, so these aren't the activation energies of diffusion. A hop is a site's lowest of its sort in r²SCAN, even where the defect would sooner ionise. A site has no value where none of that sort was converged, and may have none where its search suggests a lower one, so those that have one needn't be typical. Nor has it one in a method in which the hop is shallow, with a filled level at its start or a counted saddle over the conduction edge or within 0.3 eV of it. Of a site's hops that end with the same sort of bonds among anions, only the lowest counts, and none does where a lower way was left unjoined. At 14 sites of seven such defects in two compositions, r²SCAN's search was repeated with about twice the starts and paths. Two, of F and Cl in an O's place, found lower starts and hadn't ended. Of the others' 14 lowest barriers, eight stayed within 0.05 eV, and six fell, by 3 to 23%, so a lower hop is often missed. Converged again in cells four times as large, in r²SCAN at the lower cutoff, 13 barriers moved by 0.06 eV (root mean square; 4% of their mean), and one of them by about 20%. Another, which moves 26 atoms, didn't converge there. At the same structures, 94 r²SCAN barriers, none of them O₂'s, differed in VASP by 0.05 eV (root mean square; 4% of their mean), and the oxide ion's by 9%. Against the RPA at the same structures, 131 barriers of F, Cl, N₂ and the oxide ion differed by 8% in r²SCAN, 4% in HSE06, 5% in DD-PBE0 and 14% in HISS (root mean squares, over their mean of 1.3 eV). These defects' prefactors weren't tested, and nor was the harmonic approximation. We know of no measured barrier or rate that is surely this defect's, so these values are unchecked."], "members": [{"member": "cell 1, site 92", "r²SCAN": 2.17, "HSE06": 2.13, "DD-PBE0": 2.13, "HISS": 2.21, "HSE06, relaxed": 2.13}, {"member": "cell 2, site 144", "r²SCAN": 1.86, "HSE06": 1.87, "DD-PBE0": 1.84, "HISS": 1.86, "HSE06, relaxed": 1.87}, {"member": "cell 3, site 74", "r²SCAN": 1.31, "HSE06": 1.26, "DD-PBE0": 1.24, "HISS": 1.21, "HSE06, relaxed": 1.27}, {"member": "cell 5, site 155", "r²SCAN": 1.86, "HSE06": 1.92, "DD-PBE0": 1.96, "HISS": 2.1, "HSE06, relaxed": 1.92}, {"member": "cell 6, site 122", "r²SCAN": 3.11, "HSE06": 3.29, "DD-PBE0": 3.32, "HISS": 3.48, "HSE06, relaxed": 3.29}, {"member": "cell 7, site 104", "r²SCAN": 1.91, "HSE06": 1.95, "DD-PBE0": 1.96, "HISS": 2.01}, {"member": "cell 8, site 129", "r²SCAN": 1.05, "HSE06": 1.04, "DD-PBE0": 1.05, "HISS": 1.08, "HSE06, relaxed": 1.03}], "agreement": {"margin": 0.05, "all methods": {"on_each_member's_sign": {"agree": 7, "disagree": 0}, "on_each_pair's_order": {"agree": 18, "disagree": 0, "too_close_to_tell": 3}}, "HSE06 against r²SCAN": {"on_each_member's_sign": {"agree": 7, "disagree": 0}, "on_each_pair's_order": {"agree": 18, "disagree": 0, "too_close_to_tell": 3}, "mean_difference": 0.0271, "mean_absolute_difference_as_percent_of_the_mean_size": 2.9, "mean_absolute_difference_in_changes_between_members_as_percent_of_their_mean_size": 11.8}, "DD-PBE0 against r²SCAN": {"on_each_member's_sign": {"agree": 7, "disagree": 0}, "on_each_pair's_order": {"agree": 18, "disagree": 0, "too_close_to_tell": 3}, "mean_difference": 0.0329, "mean_absolute_difference_as_percent_of_the_mean_size": 3.7, "mean_absolute_difference_in_changes_between_members_as_percent_of_their_mean_size": 15.0}, "HISS against r²SCAN": {"on_each_member's_sign": {"agree": 7, "disagree": 0}, "on_each_pair's_order": {"agree": 18, "disagree": 0, "too_close_to_tell": 3}, "mean_difference": 0.0971, "mean_absolute_difference_as_percent_of_the_mean_size": 6.6, "mean_absolute_difference_in_changes_between_members_as_percent_of_their_mean_size": 24.7}, "HSE06, relaxed against r²SCAN": {"on_each_member's_sign": {"agree": 6, "disagree": 0}, "on_each_pair's_order": {"agree": 14, "disagree": 0, "too_close_to_tell": 1}, "mean_difference": 0.025, "mean_absolute_difference_as_percent_of_the_mean_size": 3.1, "mean_absolute_difference_in_changes_between_members_as_percent_of_their_mean_size": 11.1}}}, {"quantity": "the formation energy at charge 0, in eV", "methods_and_checks": ["Plane-wave PAW DFT in our DFT code, in periodic amorphous cells of about 72 metal atoms that a learned potential quenched and r²SCAN relaxed. r²SCAN found the structures, and the hybrids are single points there. DD-PBE0 has 1/ε∞ of exact exchange, and HISS is a double range-separated hybrid. Each site is an O that was chosen beside its cell's widest void. \"HSE06, relaxed\" is no single point, but has each structure converged again in HSE06. At each charge DFT relaxed starting structures about the site. Where a first round of those gave a form of the wanted sort, with an even number of electrons, a learned potential proposed more. The lowest form of that sort was taken, which needn't be the lowest in the cell. Where hops were searched, it then settled, step by step, into any lower minimum that it reaches with its charge kept, either over less than 0.2 eV or, if that minimum is no hop away, by a way no higher than its lowest hop. The film wasn't annealed about it. Only whole, neutral N₂ was searched. The first starts lay within about 3.5 Å of the chosen O, and were followed wherever they relaxed to. No dispersion correction was added, which would lower a molecule's energy in the film. Its turning and rattling are treated as harmonic vibrations, which is crude in a wide void. A formation energy counts from the free molecule at rest. A site that has no such form, as one that traps nothing, has no value. At 30 sites of ten such defects in three compositions, r²SCAN's search was repeated with up to twice the starts and other random shakes. Of their 55 forms, 51 kept their energy within 0.05 eV. The other four differed by 0.3 to 0.5 eV (20 to 35% of r²SCAN's mean gap), two each way, so a search can miss a lower form. In cells four times as large, relaxed again in r²SCAN at the lower cutoff and with no new search, 55 formation energies moved by 0.13 eV, and 39 levels by 0.12 (root mean squares; both about 9% of that gap). Those of charged added O, of two holes and of two trapped electrons moved by up to 0.5. At the same structures, 16 r²SCAN levels differed in VASP by 0.04 eV, and 47 formation energies by 0.08 (root mean squares; 3 and 6% of that gap). No energy or level of this defect in an amorphous film was compared with a measurement, so those and their trends with composition are unchecked."], "members": [{"member": "cell 1, site 92", "r²SCAN": 0.72, "HSE06": 1.12, "DD-PBE0": 1.08, "HISS": 1.0, "HSE06, relaxed": 1.11}, {"member": "cell 2, site 144", "r²SCAN": 1.23, "HSE06": 1.57, "DD-PBE0": 1.51, "HISS": 1.39, "HSE06, relaxed": 1.56}, {"member": "cell 3, site 74", "r²SCAN": 1.47, "HSE06": 1.93, "DD-PBE0": 1.91, "HISS": 1.9, "HSE06, relaxed": 1.92}, {"member": "cell 4, site 124", "r²SCAN": 0.75, "HSE06": 1.08, "DD-PBE0": 1.03, "HISS": 0.9, "HSE06, relaxed": 1.08}, {"member": "cell 5, site 155", "r²SCAN": 1.36, "HSE06": 1.74, "DD-PBE0": 1.69, "HISS": 1.58, "HSE06, relaxed": 1.74}, {"member": "cell 6, site 122", "r²SCAN": 0.42, "HSE06": 0.72, "DD-PBE0": 0.68, "HISS": 0.58, "HSE06, relaxed": 0.72}, {"member": "cell 7, site 104", "r²SCAN": 1.25, "HSE06": 1.67, "DD-PBE0": 1.64, "HISS": 1.6}, {"member": "cell 8, site 129", "r²SCAN": 1.54, "HSE06": 1.99, "DD-PBE0": 1.96, "HISS": 1.93, "HSE06, relaxed": 2.0}], "agreement": {"margin": 0.05, "all methods": {"on_each_member's_sign": {"agree": 8, "disagree": 0}, "on_each_pair's_order": {"agree": 24, "disagree": 0, "too_close_to_tell": 4}}, "HSE06 against r²SCAN": {"on_each_member's_sign": {"agree": 8, "disagree": 0}, "on_each_pair's_order": {"agree": 26, "disagree": 0, "too_close_to_tell": 2}, "mean_difference": 0.385, "mean_absolute_difference_as_percent_of_the_mean_size": 35.2, "mean_absolute_difference_in_changes_between_members_as_percent_of_their_mean_size": 14.7}, "DD-PBE0 against r²SCAN": {"on_each_member's_sign": {"agree": 8, "disagree": 0}, "on_each_pair's_order": {"agree": 24, "disagree": 0, "too_close_to_tell": 4}, "mean_difference": 0.345, "mean_absolute_difference_as_percent_of_the_mean_size": 31.6, "mean_absolute_difference_in_changes_between_members_as_percent_of_their_mean_size": 17.3}, "HISS against r²SCAN": {"on_each_member's_sign": {"agree": 8, "disagree": 0}, "on_each_pair's_order": {"agree": 24, "disagree": 0, "too_close_to_tell": 4}, "mean_difference": 0.267, "mean_absolute_difference_as_percent_of_the_mean_size": 24.5, "mean_absolute_difference_in_changes_between_members_as_percent_of_their_mean_size": 27.8}, "HSE06, relaxed against r²SCAN": {"on_each_member's_sign": {"agree": 7, "disagree": 0}, "on_each_pair's_order": {"agree": 20, "disagree": 0, "too_close_to_tell": 1}, "mean_difference": 0.377, "mean_absolute_difference_as_percent_of_the_mean_size": 35.2, "mean_absolute_difference_in_changes_between_members_as_percent_of_their_mean_size": 14.3}}}]}